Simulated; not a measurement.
{"material": "Fd-3m Ge(111) on P6₃/mmc Sc₂O₂S(0001)", "family": "junctions of semiconductors and insulators", "design": {"substrate": "Sc2O2S", "film": "Ge", "fit": 1}, "method": "One abrupt interface between two stoichiometric slabs in vacuum, at 0 K, with the film strained to the substrate. Indices are on the axes of each space group's standard setting. Each crystal was relaxed beforehand in r²SCAN+rVV10 in VASP. The learned potential PET-MAD ranked its faces and endings, and with D3 chose the arrangement, and but for magnetic metals and some other magnets set the film's thinning and inner displacements and each slab's far face, which DFT holds as they are. r²SCAN+rVV10 in our DFT code (PAW, 480 eV, dipole correction) relaxed up to 6 Å on each side of the interface, and the same atoms of each slab alone, for up to three pairs of endings. The values are those of the pair with the highest work of separation less the cost of its two cuts, which is the potential's less what the bare slabs gain in DFT. Band edges are those of the unstrained bulk crystals in HSE06, plus any spin–orbit shift from r²SCAN in VASP, lined up by the atoms' potentials in each slab's middle, and followed to the interface along any field there.", "check_against_measurements": {"summary": "The valence offsets were compared with published measurements on 103 pairs, whatever face was measured, and the conduction offsets on 40, many of them derived from measured gaps. They were 0.91 and 0.93 eV off (root mean square). Half of the valence offsets were within 0.38 eV, but 19 missed by over 1 eV, and the worst by 3.9 eV. Sorted afterwards, those with a face that is said to be made neutral by a partly filled plane, or with a warning of a field, did no better than predicting no change, and those with a gap of over 6 eV were about 1.2 eV off. The work and the dipole are unchecked. About a fifth of the library was added after this comparison: most of its magnets, ordered alloys and semimetals, every crystal of over 24 atoms, and those with Pr, Nd or a noble gas.", "properties": {"valence offset": {"bar": "missed, with a mean error in a change of 0.92 eV, against a bar of 0.35 and 1.76 for predicting no change", "least_change_taken_as_resolved": "0.95 eV"}, "conduction offset": {"bar": "missed, with a mean error in a change of 0.70 eV, against a bar of 0.35 and 1.42 for predicting no change", "least_change_taken_as_resolved": "0.95 eV"}}}, "known_limit": "Our DFT code often warns that a k-mesh, which is shifted off Γ, lacks the crystal's symmetry. For 107 bulk crystals with that warning, the HSE06 gaps were within 0.1 eV of VASP's. Its effect on the slabs is untested.", "warnings": ["Nothing tests how far the two crystals would react in time, or whether this interface could be grown. Other faces, endings or oxygen contents can give very different values."], "caution": "Some of these results are doubtful; see the notes after them.", "substrate": {"formula": "Sc2O2S", "space_group": "P6_3/mmc", "lattice_lengths_A": [3.527, 3.527, 12.538], "face": "(0001)", "cells_in_the_ending": 1, "outer_planes_before_relaxing": "O, Sc at 0.5 Å, S at 2.3 Å", "on_the_relaxed_bare_face": "each element's outermost atom lies at a depth of 0.0 Å for O, 0.6 Å for Sc and 2.4 Å for S", "hse06_gap_eV": 3.24, "r2scan_rvv10_gap_without_spin_orbit_coupling_eV": 2.39, "spin_orbit_coupling_included": false, "bare_ionisation_energy_eV": 5.94, "bare_electron_affinity_eV": 2.7}, "film": {"formula": "Ge", "space_group": "Fd-3m", "lattice_lengths_A": [5.658, 5.658, 5.658], "face": "(111)", "cells_in_the_ending": 1, "outer_planes_before_relaxing": "Ge, Ge at 0.8 Å", "note": "The lattice lengths are the unstrained crystal's, and the bare levels the strained film's.", "hse06_gap_eV": 0.67, "r2scan_rvv10_gap_without_spin_orbit_coupling_eV": 0.44, "spin_orbit_coupling_included": true, "bare_ionisation_energy_eV": 4.68, "bare_electron_affinity_eV": 4.01}, "fit": "3 cells of Ge(111) on 4 of Sc₂O₂S(0001), with [11-2] along [11-20], in 43.1 Å² and 105 atoms; the film is strained by +1.8% and +1.8% in the plane and −0.9% along its normal", "values": {"valence_offset_eV": 2.03, "conduction_offset_eV": -0.54, "work_of_separation_J_per_m2": 0.69, "shortest_distance_across_A": 1.98, "interface_dipole_eV": 0.77, "alignment": "straddling (type I), with the lower conduction edge in Ge and the higher valence edge in Ge"}, "standard_errors": {}, "definitions": {"valence_offset_eV": "The film's valence edge less the substrate's.", "conduction_offset_eV": "The film's conduction edge less the substrate's.", "work_of_separation_J_per_m2": "The energy to part the interface into two relaxed slabs, with the film still strained.", "shortest_distance_across_A": "The shortest distance between an atom of the substrate and one of the film.", "interface_dipole_eV": "How far joining raises the film's levels against the substrate's, from where a common vacuum level puts them."}, "search": ["the learned potential PET-MAD, with D3's dispersion, relaxed 32 placings, and has a work of separation of 0.75 J/m² for this one", "Sc₂O₂S ends, before relaxing and in one cell of its face, in O, Sc at 0.5 Å, S at 2.3 Å", "Ge ends, before relaxing and in one cell of its face, in Ge, Ge at 0.8 Å", "the far face of Ge, away from the interface, is capped with hydrogen, which the count of atoms includes"], "other_endings": [], "bonding": "shortest distance across 1.98 Å (Ge–O, the film's atom first); contacts within 1.17 times their covalent radii and 0.7 Å of both atoms' shortest: Ge–O 2.3 per nm² at 1.98 Å, Ge–Sc 2.3 per nm² at 2.76 Å", "structure": {"cell_A": [[7.055, 0.0, 0.0], [-3.527, 6.11, 0.0], [0.0, 0.0, 56.0]], "symbols": "O Sc S Sc O O Sc S Sc O O Sc S Sc O O Sc S Sc O O Sc S Sc O O Sc S Sc O O Sc S Sc O O Sc S Sc O O Sc S Sc O O Sc S Sc O O Sc S Sc O O Sc S Sc O Ge Ge Ge Ge Ge Ge Ge Ge Ge Ge Ge Ge Ge Ge H Ge Ge Ge Ge Ge Ge Ge Ge Ge Ge Ge Ge Ge Ge H Ge Ge Ge Ge Ge Ge Ge Ge Ge Ge Ge Ge Ge Ge H", "substrate_atoms": 60, "positions_from_the_learned_potential_A": [[-0.0, 2.04, 7.34], [1.76, 1.02, 7.92], [3.52, 6.11, 9.7], [1.76, 1.02, 11.49], [-0.0, 2.04, 12.0], [1.76, 1.02, 13.63], [-0.0, 2.04, 14.16], [0.0, 0.0, 15.95], [-0.0, 2.04, 17.74], [1.76, 1.02, 18.27], [-0.0, 2.04, 19.9], [1.76, 1.02, 20.39], [-0.0, 0.03, 22.23], [1.83, 0.99, 23.94], [0.0, 2.03, 24.9], [-1.77, 5.09, 7.34], [-0.0, 4.07, 7.92], [5.29, 3.05, 9.7], [-0.0, 4.07, 11.49], [-1.77, 5.09, 12.0], [-0.0, 4.07, 13.63], [-1.76, 5.09, 14.16], [-1.76, 3.05, 15.95], [-1.76, 5.09, 17.74], [-0.0, 4.07, 18.27], [-1.77, 5.09, 19.91], [-0.0, 4.07, 20.39], [-1.74, 3.04, 22.24], [-0.0, 4.15, 23.94], [-1.71, 5.14, 24.47], [3.52, 2.04, 7.34], [5.29, 1.02, 7.92], [-0.0, 6.11, 9.7], [5.29, 1.02, 11.49], [3.52, 2.04, 12.0], [5.29, 1.02, 13.63], [3.53, 2.04, 14.16], [3.53, 0.0, 15.95], [3.53, 2.04, 17.74], [5.29, 1.02, 18.27], [3.53, 2.05, 19.91], [5.3, 1.02, 20.39], [-0.0, 6.11, 22.16], [5.23, 0.98, 23.94], [3.54, 1.97, 24.47], [1.76, 5.09, 7.34], [3.52, 4.07, 7.92], [1.76, 3.05, 9.7], [3.52, 4.07, 11.49], [1.76, 5.09, 12.0], [3.53, 4.07, 13.63], [1.76, 5.09, 14.16], [1.76, 3.05, 15.95], [1.76, 5.09, 17.74], [3.53, 4.07, 18.27], [1.77, 5.09, 19.91], [3.53, 4.08, 20.4], [1.73, 3.04, 22.23], [3.53, 4.07, 24.0], [1.7, 5.12, 24.47], [-1.15, 4.08, 47.12], [0.02, 2.04, 46.37], [0.02, 2.04, 43.92], [1.2, 4.08, 43.13], [1.19, 4.07, 40.68], [-1.16, 4.07, 39.9], [-1.16, 4.07, 37.44], [0.02, 2.04, 36.66], [0.02, 2.04, 34.2], [1.19, 4.07, 33.42], [1.2, 4.09, 30.96], [-1.14, 4.05, 30.16], [-1.22, 4.07, 27.71], [0.01, 2.03, 26.85], [-1.15, 4.08, 48.66], [5.9, 0.0, 47.12], [3.55, 4.08, 46.37], [3.55, 4.08, 43.92], [1.2, 0.0, 43.13], [1.19, 0.0, 40.68], [5.89, 0.0, 39.9], [5.89, 0.0, 37.44], [3.54, 4.07, 36.66], [3.54, 4.07, 34.2], [1.19, 0.0, 33.42], [-2.33, 6.09, 30.96], [5.9, 0.03, 30.16], [2.39, 6.06, 27.7], [3.54, 4.07, 26.78], [5.9, 0.0, 48.66], [2.37, 2.04, 47.12], [3.55, 0.0, 46.37], [3.55, 0.0, 43.92], [4.72, 2.04, 43.13], [4.72, 2.04, 40.68], [2.37, 2.04, 39.9], [2.37, 2.04, 37.44], [3.54, 0.0, 36.66], [3.54, 0.0, 34.2], [4.72, 2.04, 33.42], [4.69, 2.04, 30.96], [2.33, 2.03, 30.16], [2.39, 2.08, 27.7], [0.01, 6.1, 27.06], [2.38, 2.04, 48.66]], "relaxed_positions_A": [[-0.0, 2.04, 7.34], [1.76, 1.02, 7.92], [3.52, 6.11, 9.7], [1.76, 1.02, 11.49], [-0.0, 2.04, 12.0], [1.76, 1.02, 13.63], [0.0, 2.04, 14.16], [0.0, 0.0, 15.95], [0.0, 2.04, 17.74], [1.76, 1.02, 18.27], [0.0, 2.04, 19.88], [1.76, 1.02, 20.41], [0.0, 0.04, 22.22], [1.84, 0.99, 23.97], [0.0, 2.03, 24.88], [-1.77, 5.09, 7.34], [-0.0, 4.07, 7.92], [5.29, 3.05, 9.7], [-0.0, 4.07, 11.49], [-1.77, 5.09, 12.0], [0.0, 4.07, 13.63], [-1.76, 5.09, 14.16], [-1.76, 3.05, 15.95], [-1.76, 5.09, 17.74], [0.0, 4.07, 18.27], [-1.77, 5.09, 19.9], [0.0, 4.07, 20.41], [-1.73, 3.04, 22.22], [-0.01, 4.15, 23.98], [-1.73, 5.13, 24.44], [3.52, 2.04, 7.34], [5.29, 1.02, 7.92], [-0.0, 6.11, 9.7], [5.29, 1.02, 11.49], [3.52, 2.04, 12.0], [5.29, 1.02, 13.63], [3.53, 2.04, 14.16], [3.53, 0.0, 15.95], [3.53, 2.04, 17.74], [5.29, 1.02, 18.27], [3.53, 2.05, 19.9], [5.3, 1.02, 20.41], [0.0, 6.11, 22.16], [5.23, 0.97, 23.97], [3.54, 1.99, 24.44], [1.76, 5.09, 7.34], [3.52, 4.07, 7.92], [1.76, 3.05, 9.7], [3.52, 4.07, 11.49], [1.76, 5.09, 12.0], [3.53, 4.07, 13.63], [1.76, 5.09, 14.16], [1.76, 3.05, 15.95], [1.76, 5.09, 17.74], [3.53, 4.07, 18.27], [1.77, 5.09, 19.9], [3.53, 4.07, 20.42], [1.73, 3.04, 22.22], [3.53, 4.07, 24.02], [1.72, 5.1, 24.44], [-1.16, 4.08, 47.06], [0.01, 2.04, 46.31], [0.01, 2.04, 43.86], [1.19, 4.08, 43.07], [1.18, 4.08, 40.62], [-1.17, 4.08, 39.84], [-1.17, 4.08, 37.38], [0.01, 2.04, 36.6], [0.01, 2.04, 34.14], [1.18, 4.08, 33.36], [1.19, 4.08, 30.9], [-1.15, 4.06, 30.11], [-1.22, 4.09, 27.64], [0.0, 2.03, 26.86], [-1.16, 4.08, 48.6], [5.89, 0.01, 47.06], [3.54, 4.08, 46.31], [3.54, 4.08, 43.86], [1.19, 0.0, 43.07], [1.18, 0.0, 40.62], [5.89, 0.0, 39.84], [5.89, 0.0, 37.38], [3.54, 4.08, 36.6], [3.53, 4.08, 34.14], [1.18, 0.0, 33.36], [-2.34, 6.1, 30.9], [5.89, 0.02, 30.11], [2.36, 6.06, 27.64], [3.53, 4.07, 26.78], [5.9, 0.01, 48.6], [2.37, 2.04, 47.06], [3.54, 0.0, 46.31], [3.54, 0.0, 43.86], [4.72, 2.04, 43.07], [4.71, 2.04, 40.62], [2.36, 2.04, 39.84], [2.36, 2.04, 37.38], [3.54, 0.0, 36.6], [3.53, 0.0, 34.14], [4.71, 2.04, 33.36], [4.7, 2.04, 30.9], [2.34, 2.03, 30.11], [2.4, 2.06, 27.64], [0.0, 6.11, 26.91], [2.37, 2.04, 48.6]], "largest_force_eV_per_A": 0.021}, "notes_on_the_results": {"warnings": ["Alone, the slab of Ge has states deep in its gap, as a face that isn't fully reconstructed does. Its bare levels, the dipole and the work may therefore be far from a real surface's, and so may the line-up where the crystals hardly bond.", "The joined cell has next to no gap in r²SCAN, so the offsets depend on how the states there are filled."]}, "run_times": ["structure search with the learned potential PET-MAD and D3 (105 atoms): 119 s on 16 vCPUs (AMD EPYC).", "r²SCAN+rVV10 potentials and edges of a bulk crystal in our DFT code, 2 runs (2 to 10 atoms): 3 to 7 s each on 16 vCPUs (AMD EPYC, Intel Xeon).", "HSE06 band edges of a bulk crystal in our DFT code, 2 runs (2 to 10 atoms): 4 to 10 s each on 16 vCPUs (AMD EPYC).", "r²SCAN+rVV10 relaxation of a slab in our DFT code, 3 runs (45 to 105 atoms): 54 to 769 s each on 16 vCPUs (AMD EPYC, Intel Xeon).", "r²SCAN+rVV10 single point of a slab in our DFT code, 3 runs (45 to 105 atoms): 25 to 161 s each on 16 vCPUs (AMD EPYC, Intel Xeon)."]}